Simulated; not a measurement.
{"property": "segregation of a dopant, solute or vacancy to a planar fault", "host": "Cu", "host_structure": "fcc", "fault": "top of the slip by 1/6[1 1 -2] on (1 1 1)", "guest": "Pt on a site of Cu", "series": ["Guests on sites of Cu at the top of the slip by 1/6[1 1 -2] on (1 1 1) in fcc Cu"], "definition": "A segregation energy is that of the cell with the guest at a site, less that with it at the reference, 11.4 Å from the fault's middle. A negative one means that the fault binds the guest. The crystal has slipped by 0.53 of the vector, where its energy is highest, so a negative one lowers the barrier to slip.", "method": "r²SCAN, with plane waves and PAW, in a fixed periodic cell of 132 sites, in which the faults lie 23 Å apart and the guest 8.8 Å from its images. The learned potential PET-MAD, which knows no charge, relaxed 15 starts, with the guest or its neighbours pushed off each site. r²SCAN relaxed every atom, from each ideal site, keeping each start's symmetry, with each atomic plane's centre held sideways. The plane waves faded out smoothly about a cutoff of 570 eV, with Gaussian smearing of 0.2 eV, and energies are taken to zero width. It was relaxed on 4×4×1 k-points, and its energy is on 7×7×2. The DFT code's search for lower electronic states ran on each final structure, on the coarser mesh, and included magnetic ones. PBEsol and RPBE repeated the main sites as single points on r²SCAN's structures, at 360 and 360 eV. The structures were scaled by 0.997 for PBEsol and 1.027 for RPBE, which brings the pure host to that functional's own volume. There is no spin–orbit coupling, and no vibration or temperature. Neighbours are listed out to 3.08 Å, or to 1.22 times the nearest one's distance if that is more.", "known_errors": "These segregation energies haven't been checked against measurements. Wider or longer cells, or denser k-meshes, moved the energies of ten substitutional solutes in nonmagnetic elemental metals by 0.005 eV (5%) on average, and at most by 0.02. Larger cells weren't tried in compounds. A search with three times the starts and no symmetry changed one of 13 cases drawn at random, none of them an interstitial, by over 0.01 eV. That was Ni in TiN, by 0.06, which can leave its site in several directions. A metal's expansion is an estimate, corrected by the finer mesh's stress and a guessed stiffness, and can differ by 0.05 Å from its relaxed structure's.", "segregation_energy_on_the_site_nearest_the_fault's_middle_eV": {"r2SCAN": -0.027, "PBEsol": -0.026, "RPBE": -0.012}, "agreement": "The methods agree on the sign. They span 0.015, or 69% of their mean size.", "sites": [{"height_ang": -1.06, "segregation_energy_eV": {"r2SCAN": -0.027, "PBEsol": -0.026, "RPBE": -0.012}, "r2SCAN": {"without_the_guest": {"neighbours_ang": "2 Cu at 2.471, 9 Cu at 2.529, 1 Cu at 3.018, 1 Cu at 3.081", "bader_charge_e": 0.0}, "neighbours_ang": "2 Cu at 2.527, 2 Cu at 2.561, 4 Cu at 2.579, 3 Cu at 2.593, 1 Cu at 2.987, 1 Cu at 3.050", "move_off_the_site_ang": 0.03, "bader_charge_e": -0.73, "segregation_on_the_coarser_mesh_eV": -0.034}}, {"height_ang": -3.13, "segregation_energy_eV": {"r2SCAN": -0.002, "PBEsol": -0.002, "RPBE": 0.0}, "r2SCAN": {"without_the_guest": {"neighbours_ang": "12 Cu at 2.529", "bader_charge_e": 0.0}, "neighbours_ang": "6 Cu at 2.569, 6 Cu at 2.579", "move_off_the_site_ang": 0.0, "bader_charge_e": -0.74, "segregation_on_the_coarser_mesh_eV": 0.001}}, {"height_ang": -5.19, "segregation_energy_eV": {"r2SCAN": -0.005}, "r2SCAN": {"without_the_guest": {"neighbours_ang": "12 Cu at 2.528", "bader_charge_e": 0.0}, "neighbours_ang": "6 Cu at 2.570, 6 Cu at 2.578", "move_off_the_site_ang": 0.0, "bader_charge_e": -0.74, "segregation_on_the_coarser_mesh_eV": -0.001}}, {"height_ang": -9.32, "segregation_energy_eV": {"r2SCAN": -0.001}, "r2SCAN": {"without_the_guest": {"neighbours_ang": "12 Cu at 2.528", "bader_charge_e": 0.0}, "neighbours_ang": "6 Cu at 2.570, 6 Cu at 2.579", "move_off_the_site_ang": 0.0, "bader_charge_e": -0.74, "segregation_on_the_coarser_mesh_eV": -0.003}}, {"height_ang": -11.39, "role": "the reference", "stands_at_eV": 0.0, "r2SCAN": {"without_the_guest": {"neighbours_ang": "12 Cu at 2.528", "bader_charge_e": 0.0}, "neighbours_ang": "6 Cu at 2.570, 6 Cu at 2.579", "move_off_the_site_ang": 0.0, "bader_charge_e": -0.74}}], "change_in_the_fault's_energy_for_each_percent_of_those_sites_mJ_per_m2": {"about": "It's an estimate for dilute guests spread at random, with no segregation. One part sums the energies on the 6 atomic planes of Cu nearest the fault, and is uncertain by about 0.9, from the reference alone. The other is from the fault's own stress, as each per cent changes the lattice by +0.14%, taken as alike along all axes.", "r2SCAN": -0.8, "its_parts": {"from_the_sites": -2.0, "from_the_lattice": 1.2}}, "relaxation_volume_at_the_reference_from_the_cell's_pressure_r2SCAN_ang3": 4.8, "clean_fault_r2SCAN": {"energy_mJ_per_m2": 187, "expansion_along_the_normal_ang": 0.06, "volume_for_each_site_ang3": 11.46}, "perfect_crystal_r2SCAN": {"space_group": "Fm-3m (225)", "unstrained_cell_to_which_the_indices_refer": {"a_ang": 3.576, "b_ang": 3.576, "c_ang": 3.576, "alpha": 90.0, "beta": 90.0, "gamma": 90.0}, "bulk_modulus_at_fixed_shape_and_sites_GPa": 162}, "structures_r2SCAN": {"about": "The atoms are those nearest the guest, in Å from it, with z along the fault's normal.", "cell_ang": [[7.585, -4.379, 0.0], [0.0, 8.759, 0.0], [-0.594, -0.343, 22.775]], "at_a_height_of_-1.06_ang": ["Pt 0.000 0.000 0.000", "Cu -0.612 1.143 2.169", "Cu 0.684 -1.101 2.169", "Cu 1.286 -2.214 -0.014", "Cu -1.275 2.221 -0.014", "Cu -1.296 -2.229 -0.036", "Cu -2.578 -0.008 -0.036", "Cu 1.295 2.231 -0.040", "Cu 2.580 0.006 -0.040", "Cu -1.280 -0.739 -2.130", "Cu 0.003 1.481 -2.129", "Cu 1.284 -0.738 -2.129", "Cu -1.848 -1.067 2.090", "Cu 1.928 1.113 2.085", "Cu 0.002 -2.917 -2.100", "Cu -2.525 1.461 -2.100", "Cu 2.532 1.462 -2.115", "Cu -0.588 -3.265 2.101", "Cu -3.122 1.123 2.101", "Cu 3.201 -1.072 2.101", "Cu 0.671 3.308 2.101", "Cu -0.597 -0.345 4.187", "Cu -1.863 3.320 2.110", "Cu 1.944 -3.274 2.110", "Cu 0.004 -4.374 -0.029", "Cu -3.786 2.191 -0.029", "Cu 3.789 2.188 -0.038", "Cu -1.260 3.654 -2.101", "Cu 2.535 -2.918 -2.101", "Cu 3.803 -0.734 -2.109"], "at_the_reference": ["Pt 0.000 0.000 0.000", "Cu 1.285 2.225 0.000", "Cu 2.570 0.000 0.000", "Cu -1.285 -2.225 0.000", "Cu 1.285 -2.225 0.000", "Cu -2.570 0.000 0.000", "Cu -1.285 2.225 0.000", "Cu -1.286 -0.742 -2.108", "Cu -1.286 0.742 2.108", "Cu 0.000 1.485 -2.108", "Cu 0.000 -1.485 2.108", "Cu 1.286 -0.742 -2.108", "Cu 1.286 0.742 2.108", "Cu -2.531 -1.461 2.076", "Cu 2.531 1.461 -2.076", "Cu 2.531 -1.461 2.076", "Cu 0.000 -2.922 -2.076", "Cu 0.000 2.922 2.076", "Cu -2.531 1.461 -2.076", "Cu 3.793 2.190 0.000", "Cu 0.000 4.379 0.000", "Cu 3.793 -2.190 0.000", "Cu 3.800 -0.733 -2.076", "Cu -2.534 2.924 2.076", "Cu -1.265 3.657 -2.076", "Cu -1.265 -3.657 2.076", "Cu 1.265 3.657 -2.076", "Cu 1.265 -3.657 2.076", "Cu 2.534 -2.924 -2.076", "Cu -3.800 0.733 2.076"]}, "run_times": ["r²SCAN relaxation of the perfect crystal, in the DFT code (1 atoms): 12 s on 8 vCPUs (AMD EPYC).", "r²SCAN single points of the perfect crystal, in the DFT code (11 atoms): 170 s on 8 vCPUs (AMD EPYC).", "r²SCAN relaxations and single points along a slip, in the DFT code, 2 runs (11 atoms): 108 to 1,056 s each on 16 vCPUs (AMD EPYC).", "a search of a guest's sites and forms on the learned potential PET-MAD (132 atoms): 47 s on 16 vCPUs (Intel Xeon).", "r²SCAN runs of the wide cell without a guest, in the DFT code, 2 runs (132 atoms): 82 to 477 s each on 16 vCPUs (AMD EPYC).", "r²SCAN relaxation and single point of a guest at one site, in the DFT code, 5 runs (132 atoms): 1,189 to 1,301 s each on 16 vCPUs (AMD EPYC).", "PBEsol search for the perfect crystal's volume, in the DFT code (1 atoms): 4 s on 8 vCPUs (AMD EPYC).", "PBEsol single points on r²SCAN's structures, in the DFT code, 3 runs (132 atoms): 302 to 597 s each on 16 vCPUs (AMD EPYC).", "RPBE search for the perfect crystal's volume, in the DFT code (1 atoms): 6 s on 8 vCPUs (AMD EPYC).", "RPBE single points on r²SCAN's structures, in the DFT code, 3 runs (132 atoms): 380 to 465 s each on 16 vCPUs (AMD EPYC)."]}